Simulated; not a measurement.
{"series": "Competing phases: a (110) superlattice of perovskite CaTiO₃ and another oxide, with 1 and 1 planes of cations in turn, stress-free", "what_changes": "that oxide", "about": "These values are gathered from the members' own records, and the series may have further members that aren't given here. A pair of members is compared in the methods that have both. The methods disagree on it if two put it in opposite orders, each by more than any stated margin, and it's otherwise too close to tell if one is within that margin. Signs are counted likewise. A percentage is null where the mean size is within the margin. Agreement between methods doesn't show that they're right.", "quantities": [{"quantity": "its energy over the compounds into which it could split, in meV per formula unit", "methods_and_checks": ["DFT in VASP at 0 K, in small ordered cells, from structures that the learned potential PET-MAD proposed. Each functional has its own relaxations, but for HSE06, which is on the r²SCAN+rVV10 structures. For such cells it has no check against measurements."], "members": [{"member": "CaHfO₃", "r²SCAN+rVV10": 80.9, "PBEsol": 74.8, "LDA": 89.4, "HSE06": 72.6}, {"member": "CaZrO₃", "r²SCAN+rVV10": 91.3, "PBEsol": 78.8, "LDA": 96.7, "HSE06": 77.0}], "agreement": {"margin": 1.5, "all methods": {"on_each_member's_sign": {"agree": 2, "disagree": 0}, "on_each_pair's_order": {"agree": 1, "disagree": 0}}, "PBEsol against r²SCAN+rVV10": {"on_each_member's_sign": {"agree": 2, "disagree": 0}, "on_each_pair's_order": {"agree": 1, "disagree": 0}, "mean_difference": -9.3, "mean_absolute_difference_as_percent_of_the_mean_size": 10.8, "mean_absolute_difference_in_changes_between_members_as_percent_of_their_mean_size": 61.5}, "LDA against r²SCAN+rVV10": {"on_each_member's_sign": {"agree": 2, "disagree": 0}, "on_each_pair's_order": {"agree": 1, "disagree": 0}, "mean_difference": 6.95, "mean_absolute_difference_as_percent_of_the_mean_size": 8.1, "mean_absolute_difference_in_changes_between_members_as_percent_of_their_mean_size": 29.8}, "HSE06 against r²SCAN+rVV10": {"on_each_member's_sign": {"agree": 2, "disagree": 0}, "on_each_pair's_order": {"agree": 1, "disagree": 0}, "mean_difference": -11.3, "mean_absolute_difference_as_percent_of_the_mean_size": 13.1, "mean_absolute_difference_in_changes_between_members_as_percent_of_their_mean_size": 57.7}}}]}